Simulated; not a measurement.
{"property": "migration barrier, by several methods", "host": "Si", "host_structure": "diamond-cubic", "defect": "interstitial Hf", "charge": 0, "unpaired_electrons": 2, "definition": "The highest point of the lowest path that was found on which the guest can travel without end in at least one direction, counted from the defect's lowest form (a form is a relaxed local minimum), at a fixed charge and spin. As for diffusion in equilibrium, the path needn't pass through that form, though a guest that starts there has to get out of it first. The guest may take a host atom's site while that atom stays beside it (within 3.3 Å for the lowest form, unless the path has a lower one, and about 4.7 Å on the way, or 0.3 Å more in the larger cell). It leaves out the energy to form the defect, and any trapping at others. That path is r²SCAN's, for travel in all three dimensions. A rough first look in r²SCAN tried the charges +2, +1 and 0. This one was taken as the lowest of those over part of the gap. It needn't be the stable one at a given Fermi level.", "in_every_method": "The structures are r²SCAN's, in fixed supercells on the host's r²SCAN lattice, and the other methods' values are at those. A method shares the doubts of those that it builds on. There is no zero-point, thermal or spin–orbit term, and the two functionals have no added dispersion term. The number of unpaired electrons is held.", "check_against_measurements": "The measured barriers were of guests and vacancies, mostly in silicon, all under 2.1 eV, and none of a halogen. RPA+ and CCSD(T) came no nearer than r²SCAN. The search can miss a lower form or path, which no later method would mend, and a measured barrier can include trapping or be along a harder direction.", "methods": [{"method": "r²SCAN", "program": "dft", "how": "Plane-wave PAW DFT, on the host's r²SCAN lattice, with the supercell fixed and all atoms free. Forms were relaxed from many starts and joined by climbing-image elastic bands, in r²SCAN at 420 eV, in 64 sites with 2×2×2 k-points. The search then went on from its low forms and hops in 216 sites with one mean-value k-point. In all it took 132 relaxations and 93 bands in r²SCAN. r²SCAN's barrier is from single points on the deciding structures, at 520 eV with 2×2×2 k-points. Those runs were made earlier, and aren't among the times below.", "known_error": "It missed 20 measured barriers in covalent semiconductors by 0.11 eV on average (at worst 0.75 too low).", "doubts": ["Some of these results are doubtful; see the notes after them."], "barrier_eV": 2.26, "notes_on_the_results": {"doubts": ["If the spin changes on the way, to 0 unpaired electrons, the barrier in HSE06 could be as low as 2.17 eV. The crossing between the spins wasn't calculated. That was in the earlier runs, in which HSE06 also relaxed the structures."]}}, {"method": "HSE06", "program": "dft", "how": "r²SCAN's value, plus the change from r²SCAN to HSE06 in self-consistent single points, in 64 sites at 520 eV with 2×2×2 k-points.", "known_error": "It missed 20 measured barriers in covalent semiconductors by 0.14 eV on average (at worst 0.76 too low).", "barrier_eV": 2.31}, {"method": "RPA+ on r²SCAN's orbitals", "program": "dft", "how": "r²SCAN's value, plus the change from r²SCAN to exact exchange with random-phase correlation and a local short-range correction, evaluated once on r²SCAN's orbitals. That is for the whole cell of 64 sites at 500 eV, without the cores' correlation, at the one k-point (½, ½, 0).", "known_error": "It missed 19 measured barriers in covalent semiconductors by 0.11 eV on average (at worst 0.78 too low). Another k-point moved its change by up to 0.24 eV in a test with a small gap, and by 0.03 or less in four others.", "doubts": ["Some of these results are doubtful; see the notes after them."], "barrier_eV": 2.35, "each_run_with_its_scf": ["6.2 minutes on 32 vCPUs, with 17 GiB", "9.0 minutes on 32 vCPUs, with 17 GiB"], "notes_on_the_results": {"doubts": ["r²SCAN's gap at that k-point is only 0.40 eV in one structure, and the RPA is unsure at small gaps.", "r²SCAN's own value at that k-point differs by 0.38 eV from that with the cell's usual sampling, so the defect's levels disperse or its state differs."]}}, {"method": "RPA+ on HSE06's orbitals", "program": "dft", "how": "HSE06's value, plus the change from HSE06 to exact exchange with random-phase correlation and a local short-range correction, evaluated once on HSE06's orbitals. That is for the whole cell of 64 sites at 500 eV, without the cores' correlation, at the one k-point (½, ½, 0).", "known_error": "It missed 20 measured barriers in covalent semiconductors by 0.11 eV on average (at worst 0.77 too low). Other k-points moved its change by up to 0.05 eV in five hops in Si and Ge.", "doubts": ["Some of these results are doubtful; see the notes after them."], "barrier_eV": 2.35, "each_run_with_its_scf": ["11.1 minutes on 32 vCPUs, with 25 GiB", "11.5 minutes on 32 vCPUs, with 25 GiB"], "notes_on_the_results": {"doubts": ["HSE06's own value at that k-point differs by 0.39 eV from that with the cell's usual sampling, so the defect's levels disperse or its state differs.", "The program warned of gap_may_close, as given below."]}}, {"method": "CCSD(T) embedded in RPA+", "program": "dft", "how": "The value in RPA+ on HSE06's orbitals, plus the change when coupled cluster with singles, doubles and perturbative triples replaces it for a region around the defect, in the same cell and at the same k-point. It keeps about 8 to 11 virtual natural orbitals for each occupied one, with an MP2 correction for more. The rest of the crystal stays in RPA+.", "known_error": "It missed 20 measured barriers in covalent semiconductors by 0.11 eV on average (at worst 0.73 too low). A larger region or more virtual orbitals moved it by up to 0.03 eV in five simple closed-shell hops.", "why_null": "It wasn't run, since a region of whole shells, with all the nearest neighbours of the atoms that change, would have over about 33 occupied orbitals, the limit that was set for these machines' memory.", "barrier_eV": null}], "warnings_in_those_runs": {"gap_may_close": "In an SCF for embedding: The band gap may be spurious or overestimated because this calculation uses exact exchange with too few k-points."}, "structures": {"about": "r²SCAN's places in the smaller cell, in Å, of the atoms near the change, at the minimum and then at the saddle, where like atoms are paired by nearness. The saddle needn't lie beside the minimum, so the arrows needn't show a single hop, and an atom's periodic image may be nearer to the guest than the place that is shown.", "unit_cell_ang": [[5.444, 0.0, 0.0], [0.0, 5.444, 0.0], [0.0, 0.0, 5.444]], "supercell_ang": [[0.0, -10.888, 0.0], [-10.888, 0.0, 0.0], [0.0, 0.0, -10.888]], "atoms": ["Hf 0.00 0.00 0.00 → 0.67 -0.69 -0.67", "Si 1.43 1.43 -1.43 → 1.58 1.56 -1.31", "Si -0.01 -2.77 0.01 → -0.25 -2.94 -0.05", "Si 1.48 -1.44 1.44 → 1.60 -1.31 1.58", "Si -0.02 -0.02 -2.81 → -0.24 -0.05 -2.93", "Si -1.44 -1.44 -1.48 → -1.64 -1.51 -1.51", "Si -1.44 1.48 1.44 → -1.29 1.28 1.28", "Si 2.82 -0.02 0.02 → 2.99 0.14 0.15", "Si -2.77 -0.01 0.01 → -2.75 -0.04 -0.03", "Si -0.01 -0.01 2.77 → 0.04 -0.01 2.75", "Si -0.02 2.81 0.02 → 0.04 2.74 0.00"]}, "run_times": ["r²SCAN single point, in the DFT code, 2 runs (65 atoms): 32 to 36 s each on 16 vCPUs (AMD EPYC).", "HSE06 single point, in the DFT code, 2 runs (65 atoms): 204 to 475 s each on 16 vCPUs (AMD EPYC).", "RPA+ single point on r²SCAN's orbitals, in the DFT code, 2 runs (65 atoms): 370 to 540 s each on 32 vCPUs (AMD EPYC).", "RPA+ single point on HSE06's orbitals, in the DFT code, 2 runs (65 atoms): 669 to 689 s each on 32 vCPUs (AMD EPYC)."]}